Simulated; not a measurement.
{"formula": "SrAl2(P2O7)2", "space_group": "P-1", "property": "phonon spectrum", "method": {"name": "harmonic phonons by finite displacements in r²SCAN", "program": "The DFT code for the forces and phonopy 4.13 for the interpolation, with our own scripts for the force constants and sums", "known_error": "In our tests of r²SCAN on insulators without moments, the highest optical frequency at Γ, without any longitudinal shift, was typically 1.3% from the measured one (91 crystals) and the entropy at 298 K 1.2% (62), with nine in ten within about 6 and 4%, but one soft polar mode was 30% too low."}, "notes": ["The force constants are from frozen waves at 8 distinct wavevectors, on a superlattice that is at least 9 Å across.", "The LO–TO splitting is from Born charges and ε∞ found by perturbation theory with r²SCAN.", "The optical frequencies at Γ are without the shift of the longitudinal modes.", "On a superlattice under 10 Å across the displacements may be off by 5% or more, since it has few of the long waves on which they rest.", "The sums over the modes are given whether or not the crystal survives to each temperature, and leave out anharmonicity and thermal expansion.", "An instability between the calculated wavevectors could be missed, as could a weak one to a uniform strain.", "The Debye temperature is that of a Debye spectrum with the same mean frequency, and can lie far from the usual one, which rests on the sound waves.", "The dispersion's lines are in the reciprocal axes of the conventional cell, and run from Γ up to the wave that doubles the primitive cell. A point with * is interpolated, which is least sure for the lowest branches, and can make a real mode imaginary. At ζ = 0 the longitudinal modes have their shift for that direction. On a superlattice under 10 Å across, a low mode with * can be off by half or more, as one was in our test of HfVGe.", "Wavevectors q are in the reciprocal axes of the conventional cell.", "The remaining notes are on the crystal's structure and ground state.", "The gap in r²SCAN is typically 20 to 30% too narrow, by our tests."], "structure": {"cell": {"a": 4.694, "b": 6.964, "c": 7.624, "alpha": 89.66, "beta": 87.01, "gamma": 74.29}, "sites": [["Sr", "1a", 0, 0, 0], ["Al", "1b", 0, 0, 0.5], ["Al", "1e", 0.5, 0.5, 0], ["P", "2i", 0.0257, 0.3796, 0.2474], ["P", "2i", 0.3875, 0.2333, 0.6946], ["O", "2i", 0.0937, 0.1845, 0.3436], ["O", "2i", 0.1407, 0.6434, 0.916], ["O", "2i", 0.1803, 0.0976, 0.6953], ["O", "2i", 0.1987, 0.451, 0.6364], ["O", "2i", 0.3023, 0.442, 0.2011], ["O", "2i", 0.358, 0.8205, 0.4378], ["O", "2i", 0.4762, 0.2502, 0.8851]], "relaxed_in": "r²SCAN", "starting_structure": "a guess, made by putting other elements into another crystal's structure, and relaxing or resizing it with learned potentials"}, "values": {"has_imaginary_modes": false, "highest_frequency_cm-1": 1306, "optical_frequencies_at_gamma_cm-1": [44, 109, 115, 141, 142, 156, 162, 212, 216, 230, 233, 250, 265, 269, 282, 291, 291, 307, 335, 338, 346, 351, 375, 386, 415, 419, 429, 431, 450, 478, 481, 493, 507, 528, 529, 548, 571, 580, 587, 590, 612, 640, 645, 661, 768, 791, 942, 961, 1012, 1015, 1051, 1056, 1066, 1080, 1133, 1142, 1180, 1193, 1220, 1266], "highest_longitudinal_frequency_at_gamma_cm-1": 1305, "frequencies_at_zone_boundary_cm-1": {"q = (0, 1/2, 0)": [36, 82, 94, 102, 114, 136, 140, 154, 180, 185, 186, 218, 221, 229, 235, 259, 260, 285, 287, 301, 305, 326, 340, 352, 355, 370, 376, 387, 409, 429, 454, 462, 475, 491, 508, 518, 520, 547, 551, 572, 572, 585, 609, 616, 637, 665, 689, 756, 788, 946, 996, 1022, 1035, 1050, 1074, 1076, 1077, 1137, 1146, 1200, 1201, 1241, 1267], "q = (0, 0, 1/2)": [40, 74, 89, 90, 103, 114, 127, 132, 156, 163, 168, 196, 216, 241, 263, 276, 280, 285, 287, 298, 325, 335, 338, 348, 355, 382, 386, 398, 411, 434, 451, 451, 482, 500, 506, 515, 526, 546, 547, 563, 568, 586, 601, 618, 642, 652, 658, 787, 789, 941, 960, 1021, 1033, 1055, 1057, 1077, 1104, 1132, 1140, 1180, 1206, 1260, 1266], "q = (0, 1/2, 1/2)": [40, 86, 96, 117, 119, 123, 144, 148, 159, 186, 188, 214, 220, 224, 244, 263, 276, 281, 298, 300, 313, 315, 326, 343, 356, 369, 374, 402, 410, 429, 438, 453, 473, 478, 511, 512, 541, 549, 557, 561, 565, 594, 604, 613, 632, 658, 699, 757, 787, 946, 990, 1021, 1036, 1055, 1056, 1082, 1098, 1137, 1145, 1190, 1222, 1229, 1263], "q = (1/2, 0, 0)": [69, 86, 103, 124, 138, 152, 173, 177, 194, 202, 204, 226, 227, 248, 255, 268, 282, 300, 301, 305, 312, 315, 324, 348, 351, 360, 364, 379, 395, 398, 417, 442, 445, 483, 489, 515, 517, 527, 561, 583, 596, 598, 618, 623, 641, 661, 665, 761, 783, 943, 955, 1012, 1031, 1056, 1059, 1068, 1077, 1161, 1169, 1186, 1219, 1241, 1289], "q = (1/2, 1/2, 0)": [70, 87, 99, 130, 146, 156, 160, 171, 178, 188, 210, 214, 229, 245, 250, 251, 268, 291, 296, 309, 313, 327, 337, 346, 355, 357, 364, 382, 407, 427, 427, 448, 462, 477, 493, 501, 519, 536, 552, 553, 579, 605, 607, 616, 648, 659, 676, 762, 794, 938, 961, 1016, 1023, 1057, 1059, 1062, 1075, 1144, 1152, 1197, 1229, 1238, 1296], "q = (1/2, 1/2, 1/2)": [71, 74, 112, 129, 131, 150, 160, 163, 182, 196, 222, 225, 232, 241, 247, 253, 278, 298, 306, 312, 313, 323, 324, 343, 344, 360, 361, 398, 401, 410, 421, 450, 453, 475, 484, 514, 523, 528, 544, 557, 586, 602, 612, 621, 638, 665, 678, 775, 783, 945, 951, 1016, 1018, 1047, 1065, 1072, 1085, 1147, 1157, 1186, 1224, 1243, 1290], "q = (1/2, 0, 1/2)": [73, 89, 108, 111, 142, 156, 160, 171, 196, 212, 213, 232, 232, 244, 248, 262, 271, 283, 296, 307, 307, 334, 342, 344, 348, 354, 364, 369, 394, 419, 426, 436, 445, 488, 492, 506, 523, 535, 551, 568, 590, 606, 609, 631, 642, 659, 672, 773, 774, 941, 955, 1004, 1027, 1054, 1058, 1081, 1081, 1163, 1165, 1196, 1223, 1224, 1286]}, "dispersion_cm-1": {"(ζ, 0, 0)": {"ζ = 0": [0, 0, 0, 63, 109, 115, 141, 143, 156, 162, 212, 217, 230, 233, 250, 265, 269, 285, 291, 291, 310, 335, 339, 351, 351, 375, 391, 415, 427, 431, 438, 450, 478, 490, 507, 527, 529, 541, 548, 572, 580, 590, 600, 613, 640, 645, 678, 768, 791, 942, 976, 1012, 1015, 1051, 1065, 1077, 1080, 1133, 1168, 1180, 1198, 1266, 1285], "ζ = 1/4*": [64, 67, 81, 97, 127, 137, 156, 163, 175, 187, 190, 204, 231, 246, 255, 265, 275, 285, 290, 308, 316, 330, 333, 346, 352, 372, 379, 384, 411, 427, 434, 450, 458, 477, 496, 509, 525, 533, 555, 572, 587, 594, 612, 636, 641, 658, 663, 763, 787, 942, 965, 1012, 1022, 1054, 1067, 1071, 1079, 1145, 1169, 1184, 1208, 1250, 1289], "ζ = 1/2": [69, 86, 103, 124, 138, 152, 173, 177, 194, 202, 204, 226, 227, 248, 255, 268, 282, 300, 301, 305, 312, 315, 324, 348, 351, 360, 364, 379, 395, 398, 417, 442, 445, 483, 489, 515, 517, 527, 561, 583, 596, 598, 618, 623, 641, 661, 665, 761, 783, 943, 955, 1012, 1031, 1056, 1059, 1068, 1077, 1161, 1169, 1186, 1219, 1241, 1289]}, "(0, ζ, 0)": {"ζ = 0": [0, 0, 0, 44, 109, 115, 141, 153, 156, 163, 212, 217, 230, 233, 250, 265, 269, 282, 291, 292, 307, 337, 346, 351, 360, 375, 397, 415, 420, 431, 442, 452, 478, 488, 507, 511, 528, 529, 548, 571, 580, 590, 600, 622, 640, 645, 692, 770, 791, 942, 994, 1012, 1038, 1051, 1056, 1080, 1090, 1133, 1144, 1180, 1218, 1248, 1266], "ζ = 1/4*": [33, 53, 60, 97, 103, 134, 136, 151, 158, 172, 205, 216, 226, 234, 236, 256, 271, 289, 293, 297, 304, 336, 343, 346, 357, 373, 381, 406, 414, 429, 447, 458, 478, 488, 511, 516, 522, 535, 551, 570, 576, 586, 611, 615, 641, 653, 692, 763, 790, 944, 995, 1017, 1037, 1050, 1063, 1077, 1087, 1135, 1146, 1186, 1214, 1244, 1266], "ζ = 1/2": [36, 82, 94, 102, 114, 136, 140, 154, 180, 185, 186, 218, 221, 229, 235, 259, 260, 285, 287, 301, 305, 326, 340, 352, 355, 370, 376, 387, 409, 429, 454, 462, 475, 491, 508, 518, 520, 547, 551, 572, 572, 585, 609, 616, 637, 665, 689, 756, 788, 946, 996, 1022, 1035, 1050, 1074, 1076, 1077, 1137, 1146, 1200, 1201, 1241, 1267]}, "(0, 0, ζ)": {"ζ = 0": [0, 0, 0, 46, 115, 124, 141, 143, 156, 162, 212, 217, 230, 233, 250, 265, 270, 282, 291, 292, 315, 336, 346, 351, 355, 375, 392, 415, 420, 431, 435, 453, 478, 493, 507, 523, 528, 529, 548, 571, 580, 590, 593, 615, 640, 652, 664, 784, 791, 942, 962, 1012, 1040, 1051, 1065, 1080, 1094, 1133, 1143, 1180, 1202, 1264, 1266], "ζ = 1/4*": [38, 47, 56, 69, 103, 123, 129, 146, 153, 160, 197, 202, 223, 237, 260, 270, 276, 284, 287, 294, 320, 336, 340, 350, 356, 378, 391, 403, 416, 433, 445, 453, 479, 496, 507, 520, 525, 537, 548, 568, 574, 584, 601, 615, 641, 652, 661, 785, 790, 941, 961, 1016, 1038, 1053, 1061, 1078, 1099, 1133, 1142, 1180, 1204, 1262, 1266], "ζ = 1/2": [40, 74, 89, 90, 103, 114, 127, 132, 156, 163, 168, 196, 216, 241, 263, 276, 280, 285, 287, 298, 325, 335, 338, 348, 355, 382, 386, 398, 411, 434, 451, 451, 482, 500, 506, 515, 526, 546, 547, 563, 568, 586, 601, 618, 642, 652, 658, 787, 789, 941, 960, 1021, 1033, 1055, 1057, 1077, 1104, 1132, 1140, 1180, 1206, 1260, 1266]}}, "density_of_states": {"bin_width_cm-1": 100, "percent_of_modes": [4, 12, 14, 14, 11, 11, 8, 3, 0, 3, 9, 5, 5, 0]}, "mean_frequency_cm-1": 538, "mean_frequency_by_element_cm-1": {"Sr": 112, "Al": 414, "P": 661, "O": 550}, "debye_temperature_of_the_mean_frequency_K": 1031, "widest_gap_cm-1": 144, "branch_groups": [{"branches": 47, "range_cm-1": [0, 699], "kinetic_energy_percent": {"O": 66, "P": 15, "Al": 13}}, {"branches": 2, "range_cm-1": [756, 794], "kinetic_energy_percent": {"P": 50, "O": 48}}, {"branches": 8, "range_cm-1": [938, 1119], "kinetic_energy_percent": {"O": 74, "P": 25}}, {"branches": 6, "range_cm-1": [1132, 1306], "kinetic_energy_percent": {"O": 65, "P": 35}}], "zero_point_energy_meV_per_atom": 100.0, "vibrational_free_energy_meV_per_atom": {"50 K": 100, "100 K": 99, "200 K": 93, "298 K": 81, "600 K": 16, "1000 K": -121}, "vibrational_entropy_J_per_K_mol_atoms": {"50 K": 0.8, "100 K": 3.1, "200 K": 8.7, "298 K": 14.0, "600 K": 26.9, "1000 K": 38.3}, "isochoric_heat_capacity_J_per_K_mol_atoms": {"50 K": 1.8, "100 K": 5.2, "200 K": 11.3, "298 K": 15.3, "600 K": 21.1, "1000 K": 23.3}, "isochoric_specific_heat_at_298_K_J_per_g_K": 0.657, "mean_on_site_force_constant_N_per_m": {"Sr": 95, "Al": 316, "P": 1062, "O": 396}, "rms_displacement_along_one_axis_at_298_K_Å": {"Sr": 0.119, "Al": 0.066, "P": 0.062, "O": 0.083}, "rms_displacement_along_one_axis_at_0_K_Å": {"Sr": 0.048, "Al": 0.044, "P": 0.038, "O": 0.055}, "rms_displacement_by_axis_at_298_K_Å": {"Sr": {"a": 0.162, "b": 0.084, "c": 0.105}, "Al": {"a": 0.064, "b": 0.067, "c": 0.067}, "P": {"a": 0.061, "b": 0.061, "c": 0.064}, "O": {"a": 0.084, "b": 0.084, "c": 0.083}}}, "ground_state": {"method": "r²SCAN", "program": "dft", "energy_above_hull_meV_per_atom": 0, "magnetic_order": "none"}, "notes_on_the_results": {"notes": ["The zone's boundary is listed only where a wave doubles the cell. The softest mode there has 95% of its kinetic energy on Sr, and moves the atoms mostly along a. Sr moves furthest."]}, "run_times": {"this_property": ["r²SCAN single point, 73 runs (21 atoms, 48 k-points): 22 to 30 s each on 4 vCPUs (AMD EPYC), summing to 31 min.", "r²SCAN single point, 236 runs (42 atoms, 24 k-points): 8 to 21 s each on 16 vCPUs, summing to 52 min.", "r²SCAN DFPT permittivity and Born charges with their ground state (21 atoms, 40 k-points, further k-points of its own for the field's response): 19 s on 16 vCPUs (AMD EPYC).", "phonopy, phonon spectrum and thermal properties from given force constants (21 atoms): 10 s on 4 vCPUs (AMD EPYC).", "phonopy, phonon density of states from given force constants (21 atoms): 5 s on 4 vCPUs (AMD EPYC).", "phonopy, phonon dispersion from given force constants (21 atoms): 2 s on 4 vCPUs (AMD EPYC).", "Together these used 16 vCPU-hours."]}}